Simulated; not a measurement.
{"formula": "Ba8As5At", "space_group": "I-4", "property": "relaxed structure and formation energy", "method": {"name": "r²SCAN+rVV10", "program": "our DFT code", "known_error": "On compounds with a large volume per atom in our tests, it missed measured formation enthalpies by 0.06 eV per atom and volumes by 1.7% on average."}, "notes": ["A learned potential took the relaxation's first steps, and DFT finished it. No distortion of lower symmetry was looked for, except any that an order of spins or orbitals brings, so the crystal may be unstable against one.", "The values with spin–orbit coupling rest on a further run, with no atom moved. All the others leave it out. In our tests on six compounds, our DFT code and VASP differed by 0.01 eV per atom on average in the coupling's effect on the formation energy.", "The hull is built from a list of measured and predicted phases of these elements, in the same method. Most of those were relaxed by a learned potential and then loosely by DFT, which in a few left the potential's cell as it was.", "A label such as Ba1 counts that element's sites, in the structure's order.", "Our list of phases has no other structure of this formula, so none was compared.", "Nearly all the compounds of At from which the hull is built are copies of like elements' compounds, so a missing competing phase is likelier than usual.", "Spin–orbit coupling, left out unless a result names it, is strong in At. In our r²SCAN tests it raised four astatides' formation energies by 0.2 eV per At atom, lowered KAtF₄'s by as much, and narrowed the astatides' gaps by up to 0.9 eV.", "Astatine has no stable isotope, so this crystal is radioactive.", "The gap in r²SCAN+rVV10 is typically 20 to 30% too narrow, by our tests."], "structure": {"cell": {"a": 10.084, "c": 9.992}, "sites": [["Ba", "8g", 0.0661, 0.3081, 0.9324], ["Ba", "8g", 0.0817, 0.161, 0.3106], ["As", "2a", 0, 0, 0], ["As", "8g", 0.1337, 0.245, 0.6227], ["At", "2c", 0, 0.5, 0.25]], "relaxed_in": "r²SCAN+rVV10", "before_relaxation": {"source": "a guess, made by putting other elements into another crystal's structure, with its cell estimated from like compounds, by learned potentials and a fit to DFT's volumes", "space_group": "I-4", "cell": {"a": 10.12, "c": 10.047}, "sites": [["Ba", "8g", 0.0669, 0.3065, 0.9305], ["Ba", "8g", 0.0779, 0.1623, 0.312], ["As", "2a", 0, 0, 0], ["As", "8g", 0.133, 0.2458, 0.621], ["At", "2c", 0, 0.5, 0.25]]}}, "values": {"formation_energy_eV_per_atom": -1.462, "energy_above_hull_meV_per_atom": 0, "band_gap_eV": 1.34, "gap_is_direct": true, "least_direct_gap_eV": 1.34, "density_g_per_cm3": 5.5, "volume_Å3_per_atom": 36.29, "magnetic_order": "none", "formation_energy_with_spin_orbit_eV_per_atom": -1.446, "band_gap_with_spin_orbit_eV": 1.26, "least_direct_gap_with_spin_orbit_eV": 1.26, "dimensions_of_bonding": 3, "is_polar": false, "nearest_neighbours_Å": {"Ba–As": 3.23, "Ba–At": 3.57}, "neighbours": {"Ba1": "5 As at 3.23 to 3.84 Å, 1 Ba at 3.77 Å and 1 At at 3.78 Å [BaAs₅At octahedron, uneven bonds, angles 77 to 108°]", "Ba2": "5 As at 3.27 to 3.60 Å and 1 At at 3.57 Å [BaAs₅At octahedron, angles 81 to 111°]", "As1": "8 Ba (4 at 3.25 and 4 at 3.60 Å)", "As2": "8 Ba at 3.23 to 3.84 Å", "At": "8 Ba (4 at 3.57 and 4 at 3.78 Å)"}, "shortest_distances_of_other_pairs_Å": {"Ba–Ba": 3.64}, "lowest_mixture_of_other_formulas": [{"formula": "Ba3As2", "space_group": "I-42d", "share_of_atoms": 0.714, "formation_energy_eV_per_atom": -1.353, "structure_is_by_analogy": true}, {"formula": "Ba2AsAt", "space_group": "R-3m", "share_of_atoms": 0.286, "formation_energy_eV_per_atom": -1.657, "structure_is_by_analogy": true}], "energy_above_that_mixture_meV_per_atom": -22}, "notes_on_the_results": {"notes": ["Through its 5 As, Ba1 shares faces with 2 Ba, edges with 8 Ba, and corners with 13 Ba (Ba–As–Ba 97 to 165°). Through its 5 As, Ba2 shares faces with 3 Ba, edges with 5 Ba, and corners with 16 Ba (Ba–As–Ba 95 to 165°). That count leaves out At.", "The formation energy is relative to bcc Ba, grey As and solid At₂ (a calculated form, as the solid has never been made).", "The relaxed crystal is itself among the listed phases, one built by analogy with a form of Ba₈As₅I.", "No moments survive from a start with parallel spins.", "The band gap is direct, at Γ."]}, "run_times": {"relaxation_and_ground_state": ["The learned potential PET-MAD, first guess at the structure, which DFT may not use (14 atoms): 24 s on 4 vCPUs (Intel Xeon).", "Our DFT code, r²SCAN+rVV10 single point, 2 runs (14 atoms): 29 s (16 k-points) and 3.0 min (3×3×3 k-mesh, spin-polarised) on 4 vCPUs (Intel Xeon).", "Our DFT code, r²SCAN+rVV10 relaxation, 2 runs (14 atoms): 24 s (72 k-points, 2 steps) and 71 s (3×3×3 k-mesh, 10 steps) on 16 vCPUs.", "Our DFT code, r²SCAN+rVV10 single point with band energies (14 atoms, 3×3×3 k-mesh, bands at 27 k-points): 31 s on 16 vCPUs (Intel Xeon).", "Our DFT code, r²SCAN+rVV10 single point with band energies (14 atoms, 3×3×3 k-mesh, bands at 3 k-points): 61 s on 4 vCPUs (Intel Xeon).", "Our DFT code, r²SCAN+rVV10+SOC single point with band energies (14 atoms, 16 k-points, bands at 7 k-points): 4.0 min on 16 vCPUs (Intel Xeon).", "Together these used 2.0 vCPU-hours."]}}